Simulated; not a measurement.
{"property": "nucleation of a metal on a surface: a small cluster, flat against heaped", "metal": "Ir", "atoms": 3, "substrate": "graphene", "series": ["Ir clusters on graphene, by the number of atoms", "Clusters of 3 atoms on graphene, by the metal", "Clusters of 3 Ir atoms, by the substrate"], "slab": "It's one free-standing layer. Its cell has 50 atoms.", "method": "Plane-wave PAW DFT in our DFT code, with a dipole correction, a 4×4 k-mesh and 0.05 eV of Gaussian smearing, from which the energies are extrapolated to none. r²SCAN+rVV10 (cutoff 570 eV) chose the structures. PBEsol (420 eV) and rev-vdW-DF2 (420 eV) relaxed those again wherever they give a value, with no wider search. Each of these has its own lattice constant. In our DFT code each final energy had a search for lower electronic states with collinear spins, which doesn't try every magnetic order. There is no spin–orbit, zero-point or thermal term, and no vibrations were calculated. The free atom is in each method's lowest state, which needn't be the real atom's.", "search": "The learned potentials PET-MAD-S v1.6.0 and PET-OMat-S v1.0.0 (with D3) and a third one relaxed 390 random, grown and altered starts, and any that split or came within 4.3 Å of its periodic image was dropped. r²SCAN+rVV10 at 450 eV on a 2×2 k-mesh shifted off Γ began to relax 16 of their low structures, and went on with 6, of which 2 had the full settings. A potential also chose some of the relaxations' steps, but every structure here ends on DFT's own forces (at most 0.06 eV/Å, or 0.08 in the other relaxed methods). In PBEsol the lone adatom is a lower one, at another site or spin than the one that is printed, from a separate search for its diffusion in the same cell. The clusters had no such search, so that is left out of the agreement on the binding's sign.", "definitions": "A cluster is heaped if an atom sits on top of others, or stands over 1.2 Å above one and clearly further from the slab, so an upright one counts. Any other is called flat, and can be tilted, puckered or even three-dimensional. Either may be a saddle. One under which a bond of the slab has parted counts apart, as reacted. Reactions, alloying and defects weren't searched for. But for their difference, the energies are of the lower of flat and heaped, and a positive binding is a gain.", "known_errors": "This method missed our own marks against measurements. In r²SCAN+rVV10, dimers' binding on metals had a median error of 47% (0.09 eV; always guessing the measured median gives 34%), too strong in 6 of 14, with the right sign in 10 of 11 changes over 0.1 eV. Lone atoms' binding, nearly all on metals, had a median error of 26% (0.53 eV; always guessing the measured median gives 15%), too strong in 21 of 26, with the right sign in 48 of 62 changes over 0.1 eV. Whether the flat cluster of six is the lower gave the observed wetting in 50 of 59 pairs, and wrongly said 'wets' in 9 and 'does not wet' in 0, while guessing that metals alone are wetted gets 50. No nitride, silica or passivated face was among these. A search of twice the effort from another seed, on 25 random pairs of this sort, ended over 0.1 eV lower for 8 of 129 structures and as much higher for 1 (by at most 1.2 eV, or 11% of that one's binding against free atoms). It found 6 forms that the first hadn't, and missed 3. With a denser mesh (and a metal one layer thicker) or a wider sheet, the binding per atom of 12 clusters of four against free atoms moved by at most 0.09 eV (2%). Heaped less flat moved by at most 0.11 eV (10% of its mean size), but for one case whose new search missed the lowest heap, by 2.0 eV.", "energies_eV": {"heaped less flat, for the whole cluster (positive if flat is lower)": {"r²SCAN+rVV10": -0.56, "PBEsol": -0.03, "rev-vdW-DF2": -0.05}, "binding per atom, against lone adatoms": {"r²SCAN+rVV10": 2.19, "PBEsol": 2.2, "rev-vdW-DF2": 2.13}, "binding of the last atom, against a lone adatom": {"r²SCAN+rVV10": 3.38, "PBEsol": 3.22, "rev-vdW-DF2": 3.1}, "energy per atom over the bulk metal": {"r²SCAN+rVV10": 4.21, "PBEsol": 4.29, "rev-vdW-DF2": 4.06}, "binding per atom, against free atoms": {"r²SCAN+rVV10": 3.36, "PBEsol": 4.08, "rev-vdW-DF2": 3.65}}, "agreement_on_the_sign": {"heaped less flat, for the whole cluster (positive if flat is lower)": "too close to tell, as a value is within 0.05 eV of zero", "binding per atom, against lone adatoms": "all 2 methods agree"}, "structures_in_r²SCAN+rVV10": {"surface_cell_ang": [[12.27, 0.0], [6.14, 10.63]], "flat": {"shape": "a line", "raised_atoms": 0, "distances_between_neighbours_ang": [2.26, 2.26], "each_atom's_nearest_in_the_slab_ang": ["C 2.16, C 2.16", "C 2.34, C 2.35", "C 2.16, C 2.16"], "heights_over_the_clean_slab's_highest_atom_but_H_ang": [2.23, 2.26, 2.23], "largest_move_of_a_slab_atom_but_H_ang": 0.2, "bader_charge_e": 0.19, "atoms'_Hirshfeld_moments_muB": [0.4, 0.2, 0.4], "moment_of_the_cell_muB": 1.0, "work_function_eV": 4.89, "binding_within_the_cluster_lifted_off_and_frozen_eV": 7.59, "binding_of_that_frozen_cluster_to_the_slab_eV": 1.94, "distance_to_its_periodic_image_ang": 7.8, "atoms_from_its_middle_ang": ["Ir -1.13 1.96 -0.01", "Ir 0.00 0.00 0.02", "Ir 1.13 -1.95 -0.01"], "nearest_slab_atoms_ang": ["C -1.85 1.75 -2.03", "C 0.59 -2.48 -2.03", "C -0.59 2.48 -2.04", "C 1.86 -1.75 -2.04", "C -0.63 -0.36 -2.21", "C 0.64 0.37 -2.22", "C -1.86 0.34 -2.28", "C -0.64 -1.78 -2.28", "C 0.64 1.78 -2.28", "C 1.87 -0.34 -2.28", "C -3.09 2.49 -2.11", "C 0.61 -3.92 -2.11", "C -0.60 3.92 -2.11", "C 3.09 -2.48 -2.11"]}, "heaped": {"shape": "planar", "raised_atoms": 2, "distances_between_neighbours_ang": [2.32, 2.41, 2.41], "each_atom's_nearest_in_the_slab_ang": ["C 3.95", "C 2.32, C 2.32, C 2.33, C 2.33, C 2.33, C 2.33", "C 3.95"], "heights_over_the_clean_slab's_highest_atom_but_H_ang": [3.92, 1.81, 3.92], "largest_move_of_a_slab_atom_but_H_ang": 0.03, "bader_charge_e": 0.14, "atoms'_Hirshfeld_moments_muB": [1.2, 0.4, 1.2], "moment_of_the_cell_muB": 3.0, "work_function_eV": 4.28, "binding_within_the_cluster_lifted_off_and_frozen_eV": 8.02, "binding_of_that_frozen_cluster_to_the_slab_eV": 2.07, "distance_to_its_periodic_image_ang": 10.3, "atoms_from_its_middle_ang": ["Ir 1.00 -0.59 0.71", "Ir 0.00 0.00 -1.41", "Ir -1.00 0.59 0.70"], "nearest_slab_atoms_ang": ["C -1.23 0.72 -3.24", "C 1.24 -0.71 -3.24", "C -1.24 -0.71 -3.25", "C 1.24 0.72 -3.25", "C 0.00 -1.43 -3.25", "C 0.00 1.43 -3.25", "C -2.47 1.43 -3.22", "C 2.47 -1.42 -3.22", "C -2.47 -1.42 -3.23", "C 0.00 -2.85 -3.24", "C 2.47 1.43 -3.23", "C 0.00 2.85 -3.24"]}}, "lone_adatom": {"binding_against_the_free_atom_eV": {"r²SCAN+rVV10": 1.18, "PBEsol": 1.88, "rev-vdW-DF2": 1.52}, "in_r²SCAN+rVV10": {"each_atom's_nearest_in_the_slab_ang": ["C 2.06, C 2.06"], "heights_over_the_clean_slab's_highest_atom_but_H_ang": [2.18], "largest_move_of_a_slab_atom_but_H_ang": 0.25, "bader_charge_e": 0.1, "atoms'_Hirshfeld_moments_muB": [1.0], "moment_of_the_cell_muB": 1.0, "work_function_eV": 4.16}}, "free_atom's_unpaired_electrons": {"r²SCAN+rVV10": 3.0, "PBEsol": 3.0, "rev-vdW-DF2": 3.0, "r²SCAN+rVV10 in VASP": 3.0}, "bulk_metal_cohesive_energy_eV": {"r²SCAN+rVV10": 7.58, "PBEsol": 8.38, "rev-vdW-DF2": 7.71}, "clean_slab_in_r²SCAN+rVV10": {"work_function_eV": 4.27}, "other_runs": "Those of the lone adatom, the clean slab and the other references are in this pair's record of two atoms, and each smaller cluster's in its own.", "run_times": ["relaxations with a learned potential, and not DFT, 4 runs (53 atoms): 1 to 12 s each on one shared H100.", "search for a cluster's structures on the learned potential PET-MAD-S v1.6.0 (53 atoms): 221 s on 8 vCPUs (AMD EPYC).", "search for a cluster's structures on the learned potential PET-OMat-S v1.0.0 (53 atoms): 326 s on 8 vCPUs (AMD EPYC).", "r²SCAN+rVV10 points of a first look at a cluster, in our DFT code, 9 runs (53 atoms): 106 to 188 s each on 8 vCPUs (AMD EPYC).", "r²SCAN+rVV10 points of a first look at a cluster (first steps chosen on PET-MAD-S v1.6.0, corrected to them), in our DFT code, 3 runs (53 atoms): 165 to 269 s each on 8 vCPUs (AMD EPYC).", "r²SCAN+rVV10 points of a first look at a cluster (first steps chosen on PET-OMat-S v1.0.0, corrected to them), in our DFT code, 4 runs (53 atoms): 166 to 180 s each on 8 vCPUs (AMD EPYC).", "r²SCAN+rVV10 points that relax a cluster (first steps chosen on PET-MAD-S v1.6.0, corrected to them), in our DFT code, 3 runs (53 atoms): 167 to 272 s each on 8 vCPUs (AMD EPYC).", "r²SCAN+rVV10 points that relax a cluster, in our DFT code, 3 runs (53 atoms): 142 to 278 s each on 8 vCPUs (AMD EPYC, Intel Xeon).", "r²SCAN+rVV10 points that relax a cluster, with the search for lower states (first steps chosen on PET-MAD-S v1.6.0, corrected to them), in our DFT code (53 atoms): 500 s on 16 vCPUs (AMD EPYC).", "r²SCAN+rVV10 points that relax a cluster, with the search for lower states, in our DFT code (53 atoms): 694 s on 16 vCPUs (AMD EPYC).", "PBEsol points that relax a cluster, with the search for lower states (first steps chosen on PET-MAD-S v1.6.0, corrected to them), in our DFT code (53 atoms): 217 s on 16 vCPUs (AMD EPYC).", "rev-vdW-DF2 points that relax a cluster, with the search for lower states (first steps chosen on PET-MAD-S v1.6.0, corrected to them), in our DFT code (53 atoms): 198 s on 16 vCPUs (AMD EPYC).", "r²SCAN+rVV10 single points of a cluster lifted off its slab, with the search for lower states, in our DFT code, 2 runs (3 atoms): 261 to 414 s each on 8 vCPUs (AMD EPYC, Intel Xeon).", "PBEsol points that relax a cluster, with the search for lower states, in our DFT code (53 atoms): 223 s on 16 vCPUs (AMD EPYC).", "rev-vdW-DF2 points that relax a cluster, with the search for lower states, in our DFT code (53 atoms): 266 s on 16 vCPUs (AMD EPYC)."]}